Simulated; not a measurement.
{"film": "amorphous In–Ga–Zn oxide (In:Ga:Zn = 3:1:1)", "defect": "one H in an oxygen vacancy", "series": "Single H atoms in oxygen vacancies in amorphous In–Ga–Zn oxide (In:Ga:Zn = 3:1:1), from site to site", "method": "Plane-wave PAW DFT in our DFT code, at the one k-point (¼, ¼, ¼) and at the film's own fixed lattice. r²SCAN found the structures, with the middle of a smooth cutoff at 330 eV in the searches and then at 540 eV. HSE06, DD-PBE0 and HISS are single points at those structures, at 510 eV. DD-PBE0 has 1/ε∞ = 0.26 of exact exchange, by the film's calculated ε∞, and HISS is a double range-separated hybrid. An even number of electrons was relaxed without spin, and then tested for a lower magnetic state in r²SCAN, but in the hybrids only at saddles with a narrow gap. \"HSE06, relaxed\" is no single point, but has each structure converged again in HSE06. At each charge DFT relaxed starting structures about the site, and for a full shell that stayed there a learned potential proposed more. The lowest form at the site was taken, which needn't be the lowest in the cell. Where hops were searched, it then settled, step by step, into any lower minimum that it reaches with its electrons kept, either over less than 0.2 eV or, if that minimum is no hop away, by a way no higher than its lowest hop. Values are for the settled form unless they say otherwise. Only forms with the H on metal were searched, and a hydroxyl beside trapped electrons may lie lower. Further electrons count as the defect's if a metal within 4.2 Å of the H has a good share of them, so their trap may be a new bond beside it. Some starts at −1 moved metals or an O by 1 to 3 Å to make room for one, and how fast such a form arises is unknown. The learned potential followed up only the first round of those starts, and only where that gave a new or lower form. A hop moves an O or H by over 1.5 Å to another site, or changes what an H is bonded to. It keeps any trapped electrons at every minimum and saddle on its way, and in r²SCAN has a barrier back of at least 0.15 eV. Its barrier is r²SCAN's highest saddle over the start, with no zero-point energy or correction for images. Where it has several, those within 0.1 eV of that one were tested too, and some lower ones, as where its prefactor is large. Its rate adds the waiting time over any of them that lengthens the wait by a quarter or more in some method. An untested one may still be the slowest. A rate is along that one way, and counts no time in any minimum but the start. A hop's end may fall further. A single hop may be undone, so these aren't the activation energies of diffusion. Climbing-image nudged elastic bands (NEBs) ran towards the likeliest neighbouring minima. A saddle was sought at each hump, and any that converged was relaxed down both sides, until saddles, or NEBs with no hump, joined the two ends, or a few rounds had run. The lowest hops found are given, with each sort of end in turn. Rates are from harmonic transition-state theory with quantum modes and no thermal expansion, times Skodje and Truhlar's tunnelling factor for a parabolic barrier. A prefactor is one saddle's rate divided by exp(−barrier/kT), so it includes the zero-point energy, which the barrier leaves out. Every method's rate has r²SCAN's prefactor, in which any other mode within 15 cm⁻¹ of zero counts as 15. The modes are the whole cell's, at the lower cutoff. Structures and charges are r²SCAN's. In, Ga and Zn count as bonded to O within 2.65, 2.35 and 2.5 Å, and to H within 2.45, 2.2 and 2.25. A bond to O is broken or made if it passes that by 0.15 Å on both sides. Coordinates are in Å from the O, the vacant site, the H or the middle of two H.", "film's_making": "The film is modelled by 8 cubic, periodic and stoichiometric cells of 168 atoms, with no surface and no hydrogen of their own. A learned potential cooled each from a melt, at 10 K/ps from 1,900 to 700 K, at no pressure. r²SCAN relaxed the cells to zero pressure, though a cube keeps a shear stress of about 1 GPa, and aged them: it put a vacancy (neutral, and +2) or a proton at each O, or a hydride beside each metal atom, relaxed, undid that and relaxed again, and kept any form that was over 0.04 eV lower with no O–O or metal–metal bond. A wider search can still find lower ones. A sputtered or ALD film isn't made so, and its structure may differ.", "known_errors": "At 34 sites r²SCAN's search was repeated with twice the effort and another seed. Of their 50 lowest barriers, 37 stayed within 0.05 eV. The rest moved by a median of 24%, and three several-fold, mostly as the defect began in another form. At the full cutoff and with opposite finite differences, 12 hops' r²SCAN prefactors moved by 0.08 of a decade (root mean square; 20%), but the harmonic approximation itself wasn't tested. Converged again in cells eight times as large, in r²SCAN at the lower cutoff, 61 barriers moved by 0.10 eV (root mean square; 12% of their mean), and most where the defect rearranges the film widely. Nine more had saddles whose filled level lay over r²SCAN's conduction edge or within 0.3 eV of it, and at least four of those ionised. Even with their electrons kept at the defect, the nine fell by 25% on average (17% in HSE06 at those structures), and two by over 75%. At the same structures, 31 r²SCAN barriers differed in VASP by 0.05 eV (root mean square; 6%). Against the RPA at the same structures, 36 barriers of defects with H were on average 12% lower in r²SCAN, and 7 to 8% in HSE06 and DD-PBE0, while HISS's scattered by 12%. For 24 of bare vacancies, the root mean square difference was 5% in HSE06 and DD-PBE0, 10% in r²SCAN and 14% in HISS.", "lab_check": "We found no measured barrier or rate that is known to be this defect's, so these values are unchecked. Models of films' anneals and transistors' drift that were built on like calculations have missed their tests against measurements.", "cell": {"atoms": "In42 Ga14 Zn14 O98", "side_Å": 12.91, "film's_density_g/cm³": 6.27}, "site": "cell 2, site 160 (In3), an O that was chosen at random, apart from its cell's others", "charges": [{"charge": "+1", "start": {"vacant_O_site_in_the_perfect_film": {"its_metals_(and_how_many_O_each_has)": "In at 2.07 Å (5 O), In at 2.07 Å (5 O), In at 2.08 Å (6 O)", "Bader_charge_e": -1.25, "electron's_potential_energy_over_the_mean_at_O_eV": -0.14}, "hydrogen_is": "H on metal", "hydrogen": [{"nearest_O_Å": 2.475, "its_metals": "In at 1.82 Å (4 O), In at 1.99 Å (4 O)", "Bader_charge_e": -0.43}]}, "search": "56 relaxations at neighbouring places, 30 NEBs and 46 saddles", "hops": [{"hop": "H moves among the metals", "saddles_on_the_way": 2, "H_moves_Å": [3.23], "film's_change": {"furthest_move": "O by 1.51 Å", "move_over_0.5_Å": "1 O and 1 In", "bonds_broken": "1 In–O", "bonds_made": "1 In–O"}, "saddle": {"its_unstable_mode_moves_most": "H", "hydrogen": [{"nearest_O_Å": 2.256, "its_metals": "In at 1.73 Å (4 O)", "Bader_charge_e": -0.32}], "atoms_within_3.5_Å_of_the_moving_H_xyz": "H 0.00 0.00 0.00; In -0.42 -0.44 -1.62; O 0.84 1.98 0.68; O -1.96 0.61 1.84; In -1.19 2.32 0.96; O -2.38 -1.05 -0.98; O 1.55 -0.09 -2.40; In 2.03 1.77 -1.10; Ga -2.87 -0.62 0.74; O -1.92 -2.13 1.58; In -1.01 -0.99 3.11", "imaginary_wavenumber_cm⁻¹": 97}, "end": {"hydrogen_is": "H on metal", "hydrogen": [{"nearest_O_Å": 2.934, "its_metals": "In at 1.81 Å (5 O)", "Bader_charge_e": -0.44}]}, "end_over_the_start_eV": {"r²SCAN": -0.13, "HSE06": -0.08, "DD-PBE0": -0.07, "HISS": -0.01, "HSE06, relaxed": -0.13}, "barrier_eV": {"r²SCAN": 0.38, "HSE06": 0.39, "DD-PBE0": 0.39, "HISS": 0.41, "HSE06, relaxed": 0.41}, "barrier's_range_across_methods": {"eV": 0.03, "percent_of_their_mean": 8}, "zero-point_change_eV": -0.03, "other_saddles_that_slow_it": [{"over_r²SCAN's_highest_eV": {"r²SCAN": -0.01, "HSE06": 0.07, "DD-PBE0": 0.08, "HISS": 0.17}, "imaginary_wavenumber_cm⁻¹": 111, "zero-point_change_eV": -0.06, "prefactor_THz": {"100 °C": 39.0, "250 °C": 30.0, "400 °C": 27.0}}], "rates": {"100 °C": {"prefactor_THz": 5.7, "log10_of_the_rate_per_second": {"r²SCAN": 7.6, "HSE06": 7.2, "DD-PBE0": 7.1, "HISS": 5.8, "HSE06, relaxed": 6.8}, "range_in_decades": 1.8, "H's_rate_over_D's": 1.2}, "250 °C": {"prefactor_THz": 5.3, "log10_of_the_rate_per_second": {"r²SCAN": 9.0, "HSE06": 8.7, "DD-PBE0": 8.7, "HISS": 7.9, "HSE06, relaxed": 8.5}, "range_in_decades": 1.1, "H's_rate_over_D's": 1.1}, "400 °C": {"prefactor_THz": 5.1, "log10_of_the_rate_per_second": {"r²SCAN": 9.8, "HSE06": 9.6, "DD-PBE0": 9.6, "HISS": 9.0, "HSE06, relaxed": 9.4}, "range_in_decades": 0.8, "H's_rate_over_D's": 1.1}}, "notes": ["Its rates, and H's over D's (in r²SCAN), count the other saddle given too, while the barrier and the prefactor beside them are those of r²SCAN's highest alone. A height over it is from single points at both saddles, as the search left them, with spin tested only at a narrow gap. Relaxed HSE06 takes HSE06's."]}, {"hop": "from H on metal to a hydroxyl", "saddles_on_the_way": 1, "H_moves_Å": [3.28], "film's_change": {"furthest_move": "O by 1.53 Å", "move_over_0.5_Å": "1 O", "bonds_broken": "1 In–O", "bonds_made": "1 In–O"}, "saddle": {"its_unstable_mode_moves_most": "H", "hydrogen": [{"nearest_O_Å": 1.457, "its_metals": "In at 1.88 Å (4 O), In at 2.42 Å (6 O), In at 2.44 Å (5 O)", "Bader_charge_e": -0.06}], "atoms_within_3.5_Å_of_the_moving_H_xyz": "H 0.00 0.00 0.00; O 0.60 1.05 0.82; In -0.58 -0.97 -1.50; In 1.89 1.08 -1.05; In -1.45 1.65 1.07; O 1.45 -0.79 -2.35; O -2.11 -0.11 1.97; O -2.49 -1.73 -0.86; Ga -3.01 -1.32 0.85; O 3.24 0.87 0.66; In 2.04 1.20 2.52", "imaginary_wavenumber_cm⁻¹": 860}, "end": {"hydrogen_is": "a hydroxyl", "hydrogen": [{"nearest_O_Å": 0.968, "next_O_Å": 2.36, "between_those_O_Å": 2.88, "nearest_O's_metals": "In at 2.17 Å (6 O), In at 2.33 Å (6 O), In at 2.54 Å (4 O)", "Bader_charge_e": 0.57}], "trapped_electrons": "weren't traced to particular atoms"}, "end_over_the_start_eV": {"r²SCAN": -0.86, "HSE06": -0.96, "DD-PBE0": -0.94, "HISS": -0.82, "HSE06, relaxed": -0.95}, "barrier_eV": {"r²SCAN": 0.58, "HSE06": 0.65, "DD-PBE0": 0.67, "HISS": 0.86, "HSE06, relaxed": 0.67}, "barrier's_range_across_methods": {"eV": 0.28, "percent_of_their_mean": 41}, "zero-point_change_eV": -0.1, "rates": {"100 °C": {"prefactor_THz": 160.0, "log10_of_the_rate_per_second": {"r²SCAN": 6.4, "HSE06": 5.5, "DD-PBE0": 5.2, "HISS": 2.6, "HSE06, relaxed": 5.2}, "range_in_decades": 3.8, "H's_rate_over_D's": 2.5}, "250 °C": {"prefactor_THz": 70.0, "log10_of_the_rate_per_second": {"r²SCAN": 8.3, "HSE06": 7.6, "DD-PBE0": 7.4, "HISS": 5.6, "HSE06, relaxed": 7.4}, "range_in_decades": 2.7, "H's_rate_over_D's": 1.9}, "400 °C": {"prefactor_THz": 48.0, "log10_of_the_rate_per_second": {"r²SCAN": 9.3, "HSE06": 8.8, "DD-PBE0": 8.7, "HISS": 7.3, "HSE06, relaxed": 8.7}, "range_in_decades": 2.1, "H's_rate_over_D's": 1.6}}}, {"hop": "H moves among the metals", "saddles_on_the_way": 1, "H_moves_Å": [2.38], "film's_change": {"furthest_move": "O by 1.43 Å", "move_over_0.5_Å": "1 O", "bonds_broken": "1 In–O", "bonds_made": "1 In–O"}, "saddle": {"its_unstable_mode_moves_most": "H", "hydrogen": [{"nearest_O_Å": 2.324, "its_metals": "In at 2.09 Å (6 O), In at 2.16 Å (5 O)", "Bader_charge_e": -0.46}], "atoms_within_3.5_Å_of_the_moving_H_xyz": "H 0.00 0.00 0.00; In 2.04 -0.25 0.35; In -0.25 -2.15 0.00; O 0.63 -1.17 1.91; In -0.88 0.17 2.36; O 1.71 0.58 -1.82; O -0.72 -1.55 -2.04; Ga -1.63 -0.01 -2.27; O -1.90 1.66 1.31; O 1.66 -2.18 -0.87; O -2.95 -0.12 -0.95; O -1.12 1.72 -2.45; O 0.97 2.92 1.18; In 1.32 -1.25 -2.87", "imaginary_wavenumber_cm⁻¹": 198}, "end": {"hydrogen_is": "H on metal", "hydrogen": [{"nearest_O_Å": 2.366, "its_metals": "In at 1.94 Å (6 O), In at 2.00 Å (4 O)", "Bader_charge_e": -0.43}]}, "end_over_the_start_eV": {"r²SCAN": 0.49, "HSE06": 0.52, "DD-PBE0": 0.53, "HISS": 0.62}, "barrier_eV": {"r²SCAN": 0.85, "HSE06": 0.88, "DD-PBE0": 0.9, "HISS": 1.05, "HSE06, relaxed": 0.9}, "barrier's_range_across_methods": {"eV": 0.2, "percent_of_their_mean": 22}, "zero-point_change_eV": -0.07, "rates": {"100 °C": {"prefactor_THz": 27.0, "log10_of_the_rate_per_second": {"r²SCAN": 1.9, "HSE06": 1.5, "DD-PBE0": 1.3, "HISS": -0.8, "HSE06, relaxed": 1.2}, "range_in_decades": 2.7, "H's_rate_over_D's": 1.5}, "250 °C": {"prefactor_THz": 17.0, "log10_of_the_rate_per_second": {"r²SCAN": 5.0, "HSE06": 4.7, "DD-PBE0": 4.6, "HISS": 3.1, "HSE06, relaxed": 4.5}, "range_in_decades": 1.9, "H's_rate_over_D's": 1.3}, "400 °C": {"prefactor_THz": 14.0, "log10_of_the_rate_per_second": {"r²SCAN": 6.8, "HSE06": 6.5, "DD-PBE0": 6.4, "HISS": 5.2, "HSE06, relaxed": 6.4}, "range_in_decades": 1.5, "H's_rate_over_D's": 1.2}}, "notes": ["At the end, relaxing in HSE06 led to another structure, with a move of 2.9 Å, so that has no value."]}]}], "note_on_the_runs": "A run of rough relaxations has up to four, with the time of all and the steps of the longest.", "run_times": ["rough r²SCAN relaxations of a search, in our DFT code, 18 runs (168 atoms): 302 to 586 s each on 8 vCPUs (AMD EPYC).", "rough r²SCAN bands, with their saddles and descents, in our DFT code, 30 runs (168 atoms): 299 to 2,333 s each on 8 vCPUs (AMD EPYC, Intel Xeon).", "r²SCAN saddle search and single point, in our DFT code, 3 runs (168 atoms): 304 to 393 s each on 8 vCPUs (AMD EPYC).", "single points in HSE06, DD-PBE0, HISS, with the search for lower states, in our DFT code, 6 runs (168 atoms): 46 to 68 s each on one H200.", "HSE06 saddle search and single point, in our DFT code, 3 runs (168 atoms): 35 to 40 s each on one H200.", "r²SCAN relaxation and single point, in our DFT code, 3 runs (168 atoms): 247 to 303 s each on 8 vCPUs (AMD EPYC).", "HSE06 relaxation and single point, in our DFT code, 3 runs (168 atoms): 30 to 36 s each on one H200.", "the whole cell's rough r²SCAN force constants, by finite differences, in our DFT code, 4 runs (168 atoms): 176 to 223 s each on one H200.", "the whole cell's rough r²SCAN force constants, by finite differences, in our DFT code (168 atoms): 227 s on one H100.", "single points in r²SCAN, HSE06, DD-PBE0, HISS, with the search for lower states, in our DFT code, 2 runs (168 atoms): 42 to 49 s each on one H100."]}